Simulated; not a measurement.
{"formula": "Cm2Sn2O7", "space_group": "Fd-3m", "property": "magnetic ground state among collinear orders", "method": {"name": "r²SCAN", "program": "dft", "known_error": "On compounds of Ce, Yb and the actinides in our tests, it told rightly whether a magnet has a net moment or is an antiferromagnet in 29 of 41, and gave moments to 30 of 43 that have no magnetic order."}, "notes": ["The moments are spins alone, and a site's is that within a sphere whose radius is about 0.4 of its atom's shortest bond.", "The values with spin–orbit coupling rest on a further run, with no atom moved and the spins started along c. All the others leave it out.", "Nearly all the compounds of Cm from which the hull is built are copies of like elements' compounds, so a missing competing phase is likelier than usual.", "The gap in r²SCAN is typically 20 to 30% too narrow, by our tests.", "With spin–orbit coupling a gap in r²SCAN is usually too narrow, so it needn't be nearer the real one than the gap without."], "caution": "Some of these results are doubtful; see the notes after them.", "values": {"magnetic_order": "antiferromagnetic", "kind_of_order_is_decided_in_this_method": true, "net_moment_μB_per_formula_unit": 0.0, "site_moments_μB": {"Cm": [6.35, -6.35]}, "with_spin_orbit": {"sizes_of_spin_moments_μB": {"Cm": 6.17}}, "without_it_on_the_same_k_points": {"sizes_of_spin_moments_μB": {"Cm": 6.35}}, "list_of_orders": [{"order": "the ground state's order (spins opposed in 2/3 of the Cm–Cm pairs at 3.74 Å and 2/3 at 6.48 Å)", "energy_meV_per_magnetic_atom": -18.3}, {"order": "spins opposed in 2/3 of the Cm–Cm pairs at 3.74 Å and 1/3 at 6.48 Å", "energy_meV_per_magnetic_atom": -18.2}, {"order": "spins opposed in half of the Cm–Cm pairs at 3.74 Å and half at 6.48 Å", "energy_meV_per_magnetic_atom": -13.7}, {"order": "spins opposed in 1/3 of the Cm–Cm pairs at 3.74 Å and 2/3 at 6.48 Å", "energy_meV_per_magnetic_atom": -9.4}, {"order": "parallel spins", "energy_meV_per_magnetic_atom": 0}]}, "structure": {"origin_choice": 2, "cell": {"a": 10.583}, "sites": [["Cm", "16c", 0, 0, 0], ["Sn", "16d", 0.5, 0.5, 0.5], ["O", "8a", 0.125, 0.125, 0.125], ["O", "48f", 0.4169, 0.125, 0.125]], "relaxed_in": "r²SCAN", "starting_structure": "a guess, made by putting other elements into another crystal's structure, with its cell estimated from like compounds, by learned potentials and a fit to DFT's volumes"}, "ground_state": {"method": "r²SCAN", "program": "dft", "energy_above_hull_meV_per_atom": 0}, "notes_on_the_results": {"notes": ["By their coarse meshes of k-points, the list's energies can be several meV off.", "Spins are opposed in 2/3 of the Cm–Cm pairs at 3.74 Å. The spins form alternating (100) layers, 2.6 Å apart.", "This is the lowest state found from five collinear starts. The list's distances and energies, per Cm, are from rougher runs with fewer k-points, on the structure relaxed from parallel spins. With the full k-points, and relaxed only where that promised a gain, this state lies 18.2 meV per Cm below parallel spins. Relaxing this order promised next to no gain, so its structure is the one to which the parallel start relaxed."]}}